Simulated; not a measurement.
{"film": "amorphous In–Sn–Zn oxide (In:Sn:Zn = 3:1:2)", "defect": "an oxygen vacancy", "series": "Oxygen vacancies in amorphous In–Sn–Zn oxide (In:Sn:Zn = 3:1:2), from site to site", "method": "Plane-wave PAW DFT in our DFT code, at the one k-point (¼, ¼, ¼) and at the film's own fixed lattice. r²SCAN found the structures, with the middle of a smooth cutoff at 330 eV in the searches and then at 540 eV. HSE06, DD-PBE0 and HISS are single points at those structures, at 510 eV. DD-PBE0 has 1/ε∞ = 0.251 of exact exchange, by the film's calculated ε∞, and HISS is a double range-separated hybrid. An even number of electrons was relaxed without spin, and then tested for a lower magnetic state in r²SCAN, but in the hybrids only at saddles with a narrow gap. \"HSE06, relaxed\" is no single point, but has each structure converged again in HSE06. At each charge DFT relaxed starting structures about the site, and for a full shell that stayed there a learned potential proposed more. The lowest form at the site was taken, which needn't be the lowest in the cell. Where hops were searched, it then settled, step by step, into any lower minimum that it reaches with its electrons kept, either over less than 0.2 eV or, if that minimum is no hop away, by a way no higher than its lowest hop. Values are for the settled form unless they say otherwise. A vacancy lies at that O site of the perfect film which is left over when all O are matched to those by the least movement, so it can move while trapped electrons stay on some of the same metals. An ionised one often settles at another site, and its main level then includes that move. Annealing, which wasn't done, would let an ionised one find lower sites and the glass close up further about it, and so raise its levels. Where no other start held two electrons, some moved metals or an O by 1 to 3 Å to make room for them, and how fast such a form arises is unknown. A hop moves an O or H by over 1.5 Å to another site, or changes what an H is bonded to. It keeps any trapped electrons at every minimum and saddle on its way, and in r²SCAN has a barrier back of at least 0.15 eV. Its barrier is r²SCAN's highest saddle over the start, with no zero-point energy or correction for images. Where it has several, those within 0.1 eV of that one were tested too, and some lower ones, as where its prefactor is large. Its rate adds the waiting time over any of them that lengthens the wait by a quarter or more in some method. An untested one may still be the slowest. A rate is along that one way, and counts no time in any minimum but the start. A hop's end may fall further. A single hop may be undone, so these aren't the activation energies of diffusion. Climbing-image nudged elastic bands (NEBs) ran towards the likeliest neighbouring minima. A saddle was sought at each hump, and any that converged was relaxed down both sides, until saddles, or NEBs with no hump, joined the two ends, or a few rounds had run. The lowest hops found are given, with each sort of end in turn. Rates are from harmonic transition-state theory with quantum modes and no thermal expansion, times Skodje and Truhlar's tunnelling factor for a parabolic barrier. A prefactor is one saddle's rate divided by exp(−barrier/kT), so it includes the zero-point energy, which the barrier leaves out. Every method's rate has r²SCAN's prefactor, in which any other mode within 15 cm⁻¹ of zero counts as 15. The modes are the whole cell's, at the lower cutoff. Structures and charges are r²SCAN's. A metal counts as bonded to O and to H within 2.65 and 2.45 Å for In, 2.6 and 2.35 Å for Sn and 2.5 and 2.25 Å for Zn. A bond to O is broken or made if it passes that by 0.15 Å on both sides. Coordinates are in Å from the O, the vacant site, the H or the middle of two H.", "film's_making": "The film is modelled by 6 cubic and periodic cells of 145 atoms, with no surface and no hydrogen of their own. They're fully oxidised (In at +3, Sn at +4, Zn at +2), so no cation dopes them, and they have no carriers. A learned potential cooled each from a melt, at 30 K/ps from 1,900 to 700 K, at no pressure. Its cations began mixed at random, and cells so small can't show whether they would separate. r²SCAN relaxed the cells to zero pressure, though a cube keeps a shear stress, mostly of 1 to 2 GPa, and aged them: it put a vacancy (neutral, and +2) or a proton at each O, or a hydride beside each metal atom, relaxed, undid that and relaxed again, and kept forms that were over 0.04 eV lower with no O–O or metal–metal bond. A wider search can still find lower ones. A sputtered or ALD film isn't made so, and its structure may differ.", "known_errors": "A random sample of defects was repeated, across some tens of amorphous oxides of In or Sn with various other cations. At the same structures, 55 r²SCAN barriers differed in VASP by 0.04 eV (root mean square; 5% of their mean). Against the RPA at the same structures, 227 barriers differed by 14% of their mean in r²SCAN, 8% in HSE06, 7% in DD-PBE0 and 18% in HISS (root mean squares). On average r²SCAN's were 7% lower, and HISS's 7% higher. The following tests are of the same methods in amorphous In–Ga–Zn oxides, and not in this film. At 34 sites r²SCAN's search was repeated with twice the effort and another seed. Of their 50 lowest barriers, 37 stayed within 0.05 eV. The rest moved by a median of 24%, and three several-fold, mostly as the defect began in another form. At the full cutoff and with opposite finite differences, 12 hops' r²SCAN prefactors moved by 0.08 of a decade (root mean square; 20%), but the harmonic approximation itself wasn't tested. Converged again in cells eight times as large, in r²SCAN at the lower cutoff, 61 barriers moved by 0.10 eV (root mean square; 12% of their mean), and most where the defect rearranges the film widely. Nine more had saddles whose filled level lay over r²SCAN's conduction edge or within 0.3 eV of it, and at least four of those ionised. Even with their electrons kept at the defect, the nine fell by 25% on average (17% in HSE06 at those structures), and two by over 75%. ", "lab_check": "Nothing that this method gives for defects in this film has been checked against measurements. Against six measured amorphous oxides with Sn or Mg, HSE06's gaps were on average 31% too narrow, and HISS's and DD-PBE0's 12 and 15% off (root mean squares). What follows is of the same method in oxides of In, Ga and Zn alone. We found no measured barrier or rate that is known to be this defect's, so these values are unchecked. Models of films' anneals and transistors' drift that were built on like calculations have missed their tests against measurements.", "cell": {"atoms": "In30 Sn10 Zn20 O85", "side_Å": 12.29, "film's_density_g/cm³": 6.55}, "site": "cell 5, site 111 (In2Sn), an O that was chosen at random, apart from its cell's others, but its defect then led to a lower form of the cell, in which it needn't be a typical one", "charges": [{"charge": "+2", "start": {"vacant_O_site_in_the_perfect_film": {"its_metals_(and_how_many_O_each_has)": "Sn at 2.02 Å (6 O), In at 2.14 Å (6 O), In at 2.26 Å (6 O)", "Bader_charge_e": -1.29, "electron's_potential_energy_over_the_mean_at_O_eV": 0.34}}, "search": "12 relaxations at neighbouring places, 13 NEBs and 12 saddles", "hops": [{"hop": "the vacancy moves", "saddles_on_the_way": 2, "at_the_highest": "a rearrangement on the way", "film's_change": {"furthest_move": "O by 1.73 Å", "move_over_0.5_Å": "6 O, 2 Zn, 1 In and 1 Sn", "bonds_broken": "3 In–O, 2 Sn–O and 3 Zn–O", "bonds_made": "3 In–O, 1 Sn–O and 2 Zn–O"}, "saddle": {"its_unstable_mode_moves_most": "O", "moving_O's_metals": "In at 2.10 Å (5 O), In at 2.12 Å (6 O), In at 2.24 Å (6 O)", "atoms_within_3.5_Å_of_the_moving_O_xyz": "O 0.00 0.00 0.00; In -1.53 1.26 -0.69; In 1.18 -0.49 -1.69; In 0.98 -1.31 1.53; Sn -1.86 -2.02 -0.27; O 0.38 0.46 2.71; O -1.03 2.28 1.27; O -0.33 -2.25 -1.67; O -1.01 -2.16 1.52; O 2.04 -1.98 -0.22; O -2.42 -0.52 -1.58; Sn 0.92 2.25 1.74; O 2.42 1.08 -1.48; O -0.48 2.48 -2.03; In -1.79 0.95 2.73; O 0.05 0.06 -3.47", "imaginary_wavenumber_cm⁻¹": 105}, "end": {"metals_about_the_emptied_site": "In2SnZn"}, "end_over_the_start_eV": {"r²SCAN": 0.24, "HSE06": 0.18, "DD-PBE0": 0.18, "HISS": 0.04, "HSE06, relaxed": 0.18}, "barrier_eV": {"r²SCAN": 0.41, "HSE06": 0.32, "DD-PBE0": 0.32, "HISS": 0.15, "HSE06, relaxed": 0.32}, "barrier's_range_across_methods": {"eV": 0.26, "percent_of_their_mean": 85}, "zero-point_change_eV": 0.05, "rates": {"100 °C": {"prefactor_THz": 0.79, "log10_of_the_rate_per_second": {"r²SCAN": 6.4, "HSE06": 7.6, "DD-PBE0": 7.6, "HISS": 9.9, "HSE06, relaxed": 7.6}, "range_in_decades": 3.5}, "250 °C": {"prefactor_THz": 1.1, "log10_of_the_rate_per_second": {"r²SCAN": 8.1, "HSE06": 8.9, "DD-PBE0": 8.9, "HISS": 10.6, "HSE06, relaxed": 8.9}, "range_in_decades": 2.5}, "400 °C": {"prefactor_THz": 1.2, "log10_of_the_rate_per_second": {"r²SCAN": 9.0, "HSE06": 9.7, "DD-PBE0": 9.7, "HISS": 11.0, "HSE06, relaxed": 9.7}, "range_in_decades": 1.9}}}, {"hop": "the vacancy moves", "saddles_on_the_way": 2, "film's_change": {"furthest_move": "O by 2.46 Å", "move_over_0.5_Å": "6 O, 1 Zn, 1 Sn and 1 In", "bonds_broken": "5 In–O, 1 Sn–O and 2 Zn–O", "bonds_made": "5 In–O and 1 Zn–O"}, "saddle": {"its_unstable_mode_moves_most": "O", "moving_O's_metals": "Sn at 2.05 Å (5 O), Zn at 2.14 Å (5 O), In at 2.31 Å (6 O)", "atoms_within_3.5_Å_of_the_moving_O_xyz": "O 0.00 0.00 0.00; Sn 1.13 -1.13 -1.28; Zn -1.90 0.99 0.11; In 1.02 1.40 1.53; O 2.13 -1.54 0.42; In 0.51 -1.97 1.79; O -0.90 2.21 1.35; O 0.63 0.27 -2.74; In 1.45 1.99 -1.73; O 0.84 -0.17 2.90; O 0.31 -2.90 -1.22; O -2.39 1.40 -1.72; Zn -1.50 0.21 -3.01; O -3.03 -0.03 1.49; O 1.79 2.90 0.25", "imaginary_wavenumber_cm⁻¹": 84}, "end": {"metals_about_the_emptied_site": "In2SnZn"}, "end_over_the_start_eV": {"r²SCAN": 0.48, "HSE06": 0.39, "DD-PBE0": 0.39, "HISS": 0.22, "HSE06, relaxed": 0.39}, "barrier_eV": {"r²SCAN": 0.7, "HSE06": 0.65, "DD-PBE0": 0.65, "HISS": 0.53, "HSE06, relaxed": 0.65}, "barrier's_range_across_methods": {"eV": 0.17, "percent_of_their_mean": 27}, "zero-point_change_eV": 0.03, "rates": {"100 °C": {"prefactor_THz": 2.7, "log10_of_the_rate_per_second": {"r²SCAN": 2.9, "HSE06": 3.6, "DD-PBE0": 3.6, "HISS": 5.3, "HSE06, relaxed": 3.6}, "range_in_decades": 2.4}, "250 °C": {"prefactor_THz": 3.4, "log10_of_the_rate_per_second": {"r²SCAN": 5.7, "HSE06": 6.3, "DD-PBE0": 6.3, "HISS": 7.4, "HSE06, relaxed": 6.3}, "range_in_decades": 1.7}, "400 °C": {"prefactor_THz": 3.8, "log10_of_the_rate_per_second": {"r²SCAN": 7.3, "HSE06": 7.7, "DD-PBE0": 7.7, "HISS": 8.6, "HSE06, relaxed": 7.7}, "range_in_decades": 1.3}}}, {"hop": "the vacancy moves", "saddles_on_the_way": 2, "film's_change": {"furthest_move": "O by 1.96 Å", "move_over_0.5_Å": "4 O, 3 Zn, 1 In and 1 Sn", "bonds_broken": "1 In–O, 2 Sn–O and 2 Zn–O", "bonds_made": "2 In–O, 1 Sn–O and 3 Zn–O"}, "saddle": {"its_unstable_mode_moves_most": "O", "moving_O's_metals": "Zn at 1.93 Å (4 O), Zn at 2.03 Å (5 O), In at 2.08 Å (5 O)", "atoms_within_3.5_Å_of_the_moving_O_xyz": "O 0.00 0.00 0.00; Zn 0.16 -1.04 -1.62; Zn 1.41 0.06 1.46; In -1.16 1.39 1.02; O -0.13 0.26 2.63; O -0.81 0.18 -2.76; O 2.20 -1.78 1.08; Sn -0.28 2.01 -2.29; O -1.97 2.15 -0.98; O -2.50 -1.43 -1.10; O 2.88 1.02 0.53; Sn -2.42 -1.80 0.87; O 2.23 -0.52 -2.17; O -2.90 0.19 1.22; Zn 3.17 -0.67 -0.38; O 0.83 -2.88 -1.46; O 0.63 3.21 -1.00", "imaginary_wavenumber_cm⁻¹": 114}, "end": {"metals_about_the_emptied_site": "InSnZn"}, "end_over_the_start_eV": {"r²SCAN": 0.43, "HSE06": 0.49, "DD-PBE0": 0.49, "HISS": 0.56, "HSE06, relaxed": 0.47}, "barrier_eV": {"r²SCAN": 0.74, "HSE06": 0.79, "DD-PBE0": 0.79, "HISS": 0.84, "HSE06, relaxed": 0.78}, "barrier's_range_across_methods": {"eV": 0.1, "percent_of_their_mean": 12}, "zero-point_change_eV": -0.03, "rates": {"100 °C": {"prefactor_THz": 45.0, "log10_of_the_rate_per_second": {"r²SCAN": 3.6, "HSE06": 3.0, "DD-PBE0": 3.0, "HISS": 2.3, "HSE06, relaxed": 3.1}, "range_in_decades": 1.3}, "250 °C": {"prefactor_THz": 45.0, "log10_of_the_rate_per_second": {"r²SCAN": 6.5, "HSE06": 6.0, "DD-PBE0": 6.0, "HISS": 5.5, "HSE06, relaxed": 6.1}, "range_in_decades": 0.9}, "400 °C": {"prefactor_THz": 45.0, "log10_of_the_rate_per_second": {"r²SCAN": 8.1, "HSE06": 7.7, "DD-PBE0": 7.7, "HISS": 7.3, "HSE06, relaxed": 7.8}, "range_in_decades": 0.7}}}]}, {"charge": "0", "start": {"vacant_O_site_in_the_perfect_film": {"its_metals_(and_how_many_O_each_has)": "Sn at 2.02 Å (6 O), In at 2.14 Å (6 O), In at 2.26 Å (6 O)", "Bader_charge_e": -1.29, "electron's_potential_energy_over_the_mean_at_O_eV": 0.34}, "trapped_electrons": {"of_the_highest_filled_level": "Sn with 3 O has 24% (and gains 0.98 e), In with 5 O has 6% (and gains 0.16 e)", "closest_of_those_metals": "Sn–In at 2.95 Å, against 3.48 in the perfect film"}}, "search": "13 relaxations at neighbouring places, 9 NEBs and 11 saddles", "ionising": "It can give electrons to the conduction band. In r²SCAN the lowest such way found has its top 0.13 eV over the start. That is only an upper bound, and has no rate, since the band lies well over its true edge at this k-point.", "hops": "None with a converged saddle and its electrons trapped all the way was found within about 3.5 eV, which doesn't show that there is none.", "notes": ["The search went on past any minimum in which its electrons stayed on the same two metals, or in the same lone pair of a Sn, Sb or Ge, and counted that as its own site."]}], "note_on_the_runs": "A run of rough relaxations has up to four, with the time of all and the steps of the longest.", "run_times": ["rough r²SCAN relaxations of a search, in our DFT code, 15 runs (144 atoms): 42 to 1,001 s each on 4 vCPUs (AMD EPYC, Intel Xeon).", "rough r²SCAN bands, with their saddles and descents, in our DFT code, 68 runs (144 atoms): 188 to 5,522 s each on 4 vCPUs (AMD EPYC, Intel Xeon).", "r²SCAN saddle search and single point, in our DFT code, 4 runs (144 atoms): 316 to 434 s each on 8 vCPUs (Intel Xeon).", "single points in HSE06, DD-PBE0, HISS, with the search for lower states, in our DFT code, 6 runs (144 atoms): 37 to 46 s each on one H100.", "HSE06 saddle search and single point, in our DFT code, 3 runs (144 atoms): 24 to 51 s each on one H100.", "r²SCAN relaxation and single point, in our DFT code, 3 runs (144 atoms): 265 to 304 s each on 8 vCPUs (Intel Xeon).", "HSE06 relaxation and single point, in our DFT code, 3 runs (144 atoms): 19 to 25 s each on one H100.", "the whole cell's rough r²SCAN force constants, by finite differences, in our DFT code, 5 runs (144 atoms): 146 to 168 s each on one H100.", "single points in r²SCAN, HSE06, DD-PBE0, HISS, with the search for lower states, in our DFT code, 2 runs (144 atoms): 37 to 42 s each on one H100."]}